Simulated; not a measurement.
{"material": "perovskite CaTiO₃ with 1 K for Ca and 1 Nb for Ti in 8 formula units, with its cations in a quasi-random order, stress-free", "wanted": "its energy against competing phases", "series": ["perovskite ATiO₃ with 1 K for A and 1 Nb for Ti in 8 formula units, with its cations in a quasi-random order, stress-free: A changes", "perovskite CaTiO₃ with 1 K for Ca and 1 M for Ti in 8 formula units, with its cations in a quasi-random order, stress-free: M changes", "perovskite CaTiO₃ with 1 K for Ca in 8 formula units, made neutral, with its cations in a quasi-random order, stress-free: what makes it neutral changes", "perovskite CaTiO₃ with n times 1 K for Ca and 1 Nb for Ti, with its cations in a quasi-random order, stress-free: the share changes", "perovskite CaTiO₃ with 1 M for Ca and 1 Nb for Ti in 8 formula units, with its cations in a quasi-random order, stress-free: M changes"], "method": "Plane-wave PAW DFT in VASP 6.6.1 (a patched build, r10), at 0 K and without spin, in a neutral periodic cell, Ca₇KTi₇NbO₂₄. It has a cutoff of 600 eV, mostly the GW potentials, a correction for Pulay stress, and 8 k-points, moved a quarter of a step off Γ. Its cations' order is the one in that cell whose pair correlations are nearest to a random alloy's. The learned potential PET-MAD searched for distortions from 34 shaken starts, and PBEsol relaxed its lowest 3 minima and went on from the lowest. Each functional relaxed the atoms and the lattice itself, and went on downhill wherever a vibration at Γ was unstable, alone or with a strain, whose stiffness was taken from the learned potential. So only distortions with this cell's period were tried. Each other phase has its own search and relaxations, in a cell and on a k-mesh of its own. HSE06's energies are for the r²SCAN+rVV10 structures, as PBEsol's on a fine k-mesh plus the hybrid's change from it on a coarse one.", "definitions": "A formula unit is that of the undoped host, CaTiO₃, with its share of any added or missing atoms. Energies have no zero-point or thermal part, and no surfaces. A cell's framework is the bonds of the cations on Ti's sites, up to 1.3 times each one's mean length. The cell counts as its phase while it keeps most of the ideal framework's bonds, gains few others, and keeps roughly its shape, so it may be tilted, distorted, or rebuilt around a dopant. Coordinations are Hoppe's effective ones. Other compounds of these elements, which weren't tried, may lie lower.", "known_errors": ["These energies have no check against measurements for such oxides.", "In four cases, finer k-meshes moved these energies by up to 1.5 meV per formula unit (6% of that difference), and HSE06's by up to 4 meV (1% of that one).", "A doped cell is one arrangement, and not an average over them. So the arrangement, and the cell's shape, can decide the sign of a change, and of a trend with the share.", "The learned potential slightly favours polar forms. Of the first 135 cells that were searched again from another seed, two ended lower, by 1 and 4 meV per formula unit. "], "a_formula_unit_could_split_into": {"perovskite CaTiO₃": 0.875, "perovskite KNbO₃": 0.125}, "its energy over the compounds into which it could split, in meV per formula unit": {"r²SCAN+rVV10": 85.5, "PBEsol": 81.5, "LDA": 84.6, "HSE06": 81.9, "methods_agree_on_the_sign": "yes"}, "each_phase_in_r²SCAN+rVV10": {"perovskite": {"space_group": "P1", "a_b_c_A": [3.845, 3.83, 3.831], "volume_per_formula_unit_A3": 56.41, "mean_bond_A_and_coordination": {"Ca": [2.49, 8.0], "K": [2.693, 9.7], "Ti": [1.95, 5.8], "Nb": [1.975, 6.0]}, "framework's_bonds": {"ideal": 48, "lost": 0, "new": 0}, "largest_shift_from_an_ideal_site_A": 0.49, "HSE06_gap_eV": 3.84}, "perovskite CaTiO₃": {"space_group": "Pnma", "a_b_c_A": [3.813, 3.813, 3.802], "volume_per_formula_unit_A3": 55.25, "mean_bond_A_and_coordination": {"Ca": [2.462, 7.7], "Ti": [1.953, 6.0]}, "framework's_bonds": {"ideal": 24, "lost": 0, "new": 0}, "largest_shift_from_an_ideal_site_A": 0.44, "HSE06_gap_eV": 3.97}, "perovskite KNbO₃": {"space_group": "R3m", "a_b_c_A": [4.007, 4.007, 4.006], "volume_per_formula_unit_A3": 64.34, "mean_bond_A_and_coordination": {"K": [2.828, 11.8], "Nb": [1.969, 5.4]}, "framework's_bonds": {"ideal": 24, "lost": 0, "new": 0}, "largest_shift_from_an_ideal_site_A": 0.18, "HSE06_gap_eV": 3.57}}, "run_times": ["a search with the learned potential PET-MAD, 3 runs (20 to 40 atoms): 93 to 301 s each on 16 vCPUs (AMD EPYC).", "PBEsol relaxation in VASP, 4 runs (40 atoms): 290 to 561 s each on 32 vCPUs (AMD EPYC, Intel Xeon).", "PBEsol forces on displaced atoms in VASP, 13 runs (40 atoms): 1,218 to 2,138 s each on 32 vCPUs (AMD EPYC, Intel Xeon).", "r²SCAN+rVV10 relaxation in VASP (40 atoms): 951 s on 32 vCPUs (AMD EPYC).", "PBEsol permittivity and Born charges by perturbation theory in VASP, 2 runs (40 atoms): 1,484 to 1,991 s each on 32 vCPUs (AMD EPYC, Intel Xeon).", "r²SCAN+rVV10 forces on displaced atoms in VASP, 7 runs (40 atoms): 960 to 1,278 s each on 32 vCPUs (AMD EPYC, Intel Xeon).", "r²SCAN+rVV10 relaxation under constant forces in VASP, 5 runs (40 atoms): 779 to 1,863 s each on 32 vCPUs (AMD EPYC, Intel Xeon).", "r²SCAN+rVV10 levels on a fine mesh in VASP (40 atoms): 858 s on 32 vCPUs (AMD EPYC).", "PBEsol relaxation under constant forces in VASP, 2 runs (40 atoms): 393 to 1,221 s each on 32 vCPUs (Intel Xeon).", "PBEsol levels on a fine mesh in VASP, 2 runs (40 atoms): 397 to 479 s each on 32 vCPUs (AMD EPYC, Intel Xeon).", "LDA relaxation in VASP (40 atoms): 717 s on 32 vCPUs (AMD EPYC).", "LDA forces on displaced atoms in VASP, 4 runs (40 atoms): 730 to 1,661 s each on 32 vCPUs (AMD EPYC, Intel Xeon).", "LDA permittivity and Born charges by perturbation theory in VASP (40 atoms): 951 s on 32 vCPUs (AMD EPYC).", "LDA relaxation under constant forces in VASP, 2 runs (40 atoms): 397 to 710 s each on 32 vCPUs (Intel Xeon).", "LDA levels on a fine mesh in VASP (40 atoms): 370 s on 32 vCPUs (Intel Xeon).", "HSE06 single point in VASP, 3 runs (20 to 40 atoms): 338 to 977 s each on 32 vCPUs (AMD EPYC).", "dielectric-dependent hybrid single point in VASP (40 atoms): 869 s on 32 vCPUs (AMD EPYC).", "PBEsol relaxation in VASP, 8 runs (20 atoms): 103 to 534 s each on 16 vCPUs (AMD EPYC, Intel Xeon).", "PBEsol forces on displaced atoms in VASP, 4 runs (20 atoms): 582 to 854 s each on 16 vCPUs (AMD EPYC).", "r²SCAN+rVV10 relaxation in VASP, 3 runs (20 atoms): 630 to 1,376 s each on 16 vCPUs (AMD EPYC, Intel Xeon).", "PBEsol permittivity and Born charges by perturbation theory in VASP, 3 runs (20 atoms): 588 to 872 s each on 16 vCPUs (AMD EPYC).", "r²SCAN+rVV10 forces on displaced atoms in VASP, 5 runs (20 atoms): 498 to 1,066 s each on 16 vCPUs (AMD EPYC, Intel Xeon).", "LDA relaxation in VASP, 4 runs (20 atoms): 141 to 500 s each on 16 vCPUs (AMD EPYC, Intel Xeon).", "LDA forces on displaced atoms in VASP, 3 runs (20 atoms): 151 to 623 s each on 16 vCPUs (AMD EPYC).", "PBEsol levels on a fine mesh in VASP, 2 runs (20 atoms): 107 to 246 s each on 16 vCPUs (AMD EPYC, Intel Xeon).", "r²SCAN+rVV10 relaxation under constant forces in VASP, 2 runs (20 atoms): 735 to 1,046 s each on 16 vCPUs (AMD EPYC).", "PBEsol relaxation under constant forces in VASP, 2 runs (20 atoms): 197 to 232 s each on 16 vCPUs (AMD EPYC).", "LDA permittivity and Born charges by perturbation theory in VASP (20 atoms): 540 s on 16 vCPUs (AMD EPYC).", "LDA relaxation under constant forces in VASP, 2 runs (20 atoms): 206 to 483 s each on 16 vCPUs (AMD EPYC)."]}